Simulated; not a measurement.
{"formula": "MgRh6Ir", "space_group": "Fm-3m", "property": "electric field gradients and quadrupole couplings", "method": {"name": "r²SCAN", "program": "dft", "known_error": "In our tests on 74 crystals, 83 quadrupole couplings of various elements lay typically 10% from the measured ones, and within 25% four times in five, though small ones can be far off."}, "notes": ["The gradients are for atoms at rest. Vzz is the tensor's principal value of largest size.", "Spin–orbit coupling is left out, which can move the gradients at and beside Ir. In our tests it moved some heavy elements' by next to nothing, and Bi's in Bi₂Se₃ by over half."], "values": {"sites": {"Mg": {"Vzz_1e21_V_per_m2": 0.0}, "Rh": {"Vzz_1e21_V_per_m2": 3.63, "asymmetry": 0.74, "Vzz_axis": "along ⟨110⟩ (towards a neighbouring Ir)"}, "Ir": {"Vzz_1e21_V_per_m2": 0.0}}}, "structure": {"cell": {"a": 7.633}, "sites": [["Mg", "4a", 0, 0, 0], ["Rh", "24d", 0, 0.25, 0.25], ["Ir", "4b", 0.5, 0.5, 0.5]], "relaxed_in": "r²SCAN", "starting_structure": "a guess, made by putting other elements into another crystal's structure, and relaxing or resizing it with learned potentials"}, "ground_state": {"method": "r²SCAN", "program": "dft", "energy_above_hull_meV_per_atom": 0, "magnetic_order": "none"}, "notes_on_the_results": {"notes": ["By Löwdin's projections, Rh's d orbitals hold 8.28 electrons, and dxy + dx²−y² − (dxz + dyz)/2 − dz² is +0.23, with z along the axis of Vzz. These counts move charge from anions to cations, so they compare only between sites with like neighbours, and to about 0.03 electron. A positive imbalance makes Vzz more positive, but uneven p orbitals, which aren't counted, often outweigh it."]}, "run_times": {"this_property": ["r²SCAN single point with electric field gradients, 2 runs (8 atoms): 13 s (12×12×12 k-mesh) and 21 s (15×15×15 k-mesh) on 4 vCPUs (AMD EPYC).", "r²SCAN single point (8 atoms, 9×9×9 k-mesh): 10 s on 4 vCPUs (AMD EPYC).", "Together these used 2.9 vCPU-minutes."]}}